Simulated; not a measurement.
{"series": "Adsorption of SiMe3Cl on GaN(10-10)", "what_changes": "how the surface is ended", "about": "These values are gathered from the members' own records, and the series may have further members that aren't given here. A pair of members is compared in the methods that have both. The methods disagree on it if two put it in opposite orders, each by more than any stated margin, and it's otherwise too close to tell if one is within that margin. Signs are counted likewise. A percentage is null where the mean size is within the margin. Agreement between methods doesn't show that they're right.", "quantities": [{"quantity": "adsorption energy, in eV", "methods_and_checks": ["Plane-wave PAW DFT, with one adsorbate in a periodic slab's cell. A learned potential proposed the poses, r²SCAN+rVV10 relaxed the best, and the other functionals took its lowest structure, which they relaxed again on metals and left as it was elsewhere, so another form may be lower in them. Each value is for the lowest structure found in which the adsorbate stays whole, counted from the clean slab and the free adsorbate, and is negative for binding. A member that reacted in every start, or in effect in its lowest structure, is missing. Reactions weren't searched for and no barrier was calculated, so a member with no remark on a lower product may be only metastable too. Members can also differ in their cell, as each one's coverage shows, and unlike surfaces in their slab's thickness and in how fully they're ended."], "members": [{"member": "bare GaN(10-10)", "note": "1.0 per nm²; Cl bonded to the surface's Ga at 2.52 Å; the search also met a lower product of a reaction, at -2.75 eV in r²SCAN+rVV10; its class is unchecked against measurements", "r²SCAN+rVV10": -0.91, "rev-vdW-DF2": -0.79, "RPBE-D3": -0.8, "HSE06-D3": -1.04, "ωB97M-V": -0.96}, {"member": "GaN(10-10), with one F on each top Ga and one H on each top N", "note": "1.0 per nm²; hydrogen-bonded; the search also met a lower product of a reaction, at -1.52 eV in r²SCAN+rVV10; its class is unchecked against measurements", "r²SCAN+rVV10": -0.69, "rev-vdW-DF2": -0.55, "RPBE-D3": -0.61, "HSE06-D3": -0.72, "ωB97M-V": -0.73}, {"member": "GaN(10-10), with one NH₂ on each top Ga and one H on each top N", "note": "1.0 per nm²; no bond to the surface; its class is unchecked against measurements", "r²SCAN+rVV10": -0.45, "rev-vdW-DF2": -0.37, "RPBE-D3": -0.46, "HSE06-D3": -0.51, "ωB97M-V": -0.48}, {"member": "GaN(10-10), with one OH on each top Ga and one H on each top N", "note": "1.0 per nm²; no bond to the surface; the search also met a lower product of a reaction, at -1.31 eV in r²SCAN+rVV10; its class is unchecked against measurements", "r²SCAN+rVV10": -0.55, "rev-vdW-DF2": -0.43, "RPBE-D3": -0.49, "HSE06-D3": -0.59, "ωB97M-V": -0.58}], "agreement": {"margin": 0.05, "all methods": {"on_each_member's_sign": {"agree": 4, "disagree": 0}, "on_each_pair's_order": {"agree": 5, "disagree": 0, "too_close_to_tell": 1}}, "rev-vdW-DF2 against r²SCAN+rVV10": {"on_each_member's_sign": {"agree": 4, "disagree": 0}, "on_each_pair's_order": {"agree": 6, "disagree": 0}, "mean_difference": 0.115, "mean_absolute_difference_as_percent_of_the_mean_size": 17.7, "mean_absolute_difference_in_changes_between_members_as_percent_of_their_mean_size": 11.8}, "RPBE-D3 against r²SCAN+rVV10": {"on_each_member's_sign": {"agree": 4, "disagree": 0}, "on_each_pair's_order": {"agree": 5, "disagree": 0, "too_close_to_tell": 1}, "mean_difference": 0.06, "mean_absolute_difference_as_percent_of_the_mean_size": 10.0, "mean_absolute_difference_in_changes_between_members_as_percent_of_their_mean_size": 25.0}, "HSE06-D3 against r²SCAN+rVV10": {"on_each_member's_sign": {"agree": 4, "disagree": 0}, "on_each_pair's_order": {"agree": 6, "disagree": 0}, "mean_difference": -0.065, "mean_absolute_difference_as_percent_of_the_mean_size": 10.0, "mean_absolute_difference_in_changes_between_members_as_percent_of_their_mean_size": 21.1}, "ωB97M-V against r²SCAN+rVV10": {"on_each_member's_sign": {"agree": 4, "disagree": 0}, "on_each_pair's_order": {"agree": 6, "disagree": 0}, "mean_difference": -0.0375, "mean_absolute_difference_as_percent_of_the_mean_size": 5.8, "mean_absolute_difference_in_changes_between_members_as_percent_of_their_mean_size": 4.6}}}]}